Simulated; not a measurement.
{"title": "Diffusion of Pt through Mo₂C, as an interstitial", "series": ["Guests in Mo₂C, between the sites", "Pt in conducting carbides, between the sites"], "method": "Plane-wave PAW DFT in our DFT code, in a neutral periodic cell of the ideal crystal, of fixed size, at 0 K, with no zero-point energy or spin–orbit coupling. The learned potential PET-OMat-S 1.0 proposed starting structures, and gives none of the values. r²SCAN relaxed them with quicker settings: a 2×2×2 k-mesh, a smearing of 0.2 eV, coarser grids, larger cores for a host's late metals, and plane waves that fade out around 390 eV. r²SCAN's energies are single points at those structures, on a 6×6×5 mesh (interpolated from a coarser one) with that cutoff at 570 eV and a search for lower electronic and magnetic states, and are extrapolated from a smearing of 0.1 eV to none. PBEsol, RPBE and optB86b-vdW gave single points on the coarse mesh, with spin only where r²SCAN has moments and with those structures stretched to each one's own lattice, and take r²SCAN's correction for the mesh.", "search": "The potential found 16 forms and tried 76 paths between them. r²SCAN then made 23 relaxations, screened the saddles that could matter by single points, and made 9 climbing-image elastic bands, from bent starts. No saddle's vibrations were calculated. The search lets the guest push out a host atom that stays near, but adds no other defect to the ideal crystal. This is diffusion through the perfect lattice, while in a real film grain boundaries are often much faster.", "definitions": "The migration barrier is the highest saddle of the lowest path found on which the guest can travel without end, over the defect's lowest form. The highest saddle over the guest's own element is the solution energy plus the barrier. The guest comes from face-centred cubic Pt. The host's formation energy takes its carbon from diamond. A relaxation volume is by how much the defect would swell the crystal at a fixed shape (which the bulk modulus also assumes), and directions are on the conventional cell's three axes.", "known_errors": "Interstitials' barriers in compounds haven't been checked against measurements. In tests, a final mesh 1.6 times as dense moved 9 barriers by 0.01 eV on average (0.4% of their size, and 0.03 eV at most), and 21 vacancies' formation energies by 0.03 eV on average (1.4% of their size, and 0.13 eV at most). Cells of twice the size moved 14 barriers by 0.09 eV on average (3.0% of their size, and 0.39 eV at most), and 12 vacancies' formation energies by 0.07 eV on average (2.3% of their size, and 0.29 eV at most). VASP in our DFT code's place moved 7 barriers by 0.01 eV on average (0.3% of their size, and 0.02 eV at most), and 4 vacancies' formation energies by 0.01 eV on average (0.3% of their size, and 0.02 eV at most). The search can miss a lower path or form. Of 53 routes that a test searched again, twice as hard and with other potentials, 4 ended with a saddle or a resting form over 0.1 eV lower, and 2 with one that much higher, by up to 23% of the barrier. ", "doubts": ["Some of these results are doubtful; see the notes after them."], "host": {"name": "Mo₂C", "structure": "anti-α-PbO₂ type", "space_group": "Pbcn (60)", "r²SCAN lattice constants, Å": [4.725, 6.052, 5.209], "r²SCAN bulk modulus, GPa": 308, "supercell": "144 sites, at least 12.05 Å from their images", "formation energy, eV per atom": {"r²SCAN": -0.17, "PBEsol": -0.2, "RPBE": -0.18, "optB86b-vdW": -0.19}, "r²SCAN mean Bader charges, e": {"Mo": 0.8, "C": -1.61}, "r²SCAN chemical potentials, in eV from the pure elements'": {"Mo-rich": {"Mo": 0.0, "C": -0.51}, "C-rich": {"Mo": -0.25, "C": 0.0}}}, "values": {"migration barrier, eV": {"r²SCAN": 0.95, "PBEsol": 0.87, "RPBE": 0.9, "optB86b-vdW": 0.85}, "solution energy, eV": {"r²SCAN": 5.41, "PBEsol": 5.57, "RPBE": 5.41, "optB86b-vdW": 5.36}, "highest saddle over the guest's own element, eV": {"r²SCAN": 6.36, "PBEsol": 6.44, "RPBE": 6.31, "optB86b-vdW": 6.21}, "directions": "That barrier is for travel along [0 0 1] or any equivalent.", "migration barrier in all three dimensions, eV": {"r²SCAN": 1.78, "PBEsol": 1.85, "RPBE": 1.74, "optB86b-vdW": 1.82}, "agreement": "r²SCAN, PBEsol, RPBE and optB86b-vdW put the migration barrier from 0.85 to 0.95 eV, a spread of 11% of r²SCAN's value."}, "rates": {"about": "Each is log₁₀ of a rate in s⁻¹, as ν exp(−E/kT) with that functional's energy. ν is 2.8 THz, the frequency in a sine-shaped well of the limiting hop's r²SCAN height, length and mass. That leaves out the entropy and the number of equivalent hops, which can add two or more decades, and an error of 0.1 eV is 0.75 decades at 400 °C.", "one interstitial's passages over the highest saddle": {"100 °C": {"r²SCAN": -0.4, "PBEsol": 0.8, "RPBE": 0.3, "optB86b-vdW": 0.9}, "400 °C": {"r²SCAN": 5.3, "PBEsol": 6.0, "RPBE": 5.7, "optB86b-vdW": 6.1}, "800 °C": {"r²SCAN": 8.0, "PBEsol": 8.4, "RPBE": 8.2, "optB86b-vdW": 8.4}}}, "the lowest form, in r²SCAN": {"form": "The guest lies off the sites, 1.62 Å from the nearest. Empty or shared site: Mo (1.6 Å from the guest). An atom of Mo (2.4 Å from the guest) lies off the sites, 2.11 Å from an atom of C.", "guest's nearest atoms' distances, Å": {"C": [2.3, 2.66, 2.74, 2.95], "Mo": [2.35, 2.37, 2.5, 2.55, 2.69, 2.82, 2.97]}, "guest's Bader charge, e": -0.86, "guest's Bader volume, Å³": 16.9, "guest's moment, μB": 0.0, "relaxation volume, Å³": 18.9, "atoms around the guest (x y z from it, Å)": "C -2.20 -0.25 -0.64; Mo 1.78 -0.59 1.42; Mo -1.48 1.84 0.12; Mo -1.29 -2.11 0.37; Mo 1.40 1.36 -1.64; C 2.56 -0.24 -0.65; Mo -1.10 -0.23 -2.45; C 0.12 -1.85 2.01; Mo 1.45 -1.85 -1.56; C 0.20 2.86 -0.72; Mo -0.98 -0.23 2.80; Mo 1.31 2.69 1.05; C -2.25 1.25 1.99; C 0.15 -3.27 -0.65; C 2.57 1.26 2.01"}, "the highest saddle, in r²SCAN": {"on a hop in which": "the guest moves 1.7 Å", "guest's nearest atoms' distances, Å": {"C": [2.27, 2.42, 2.54], "Mo": [2.38, 2.48, 2.67, 2.68, 2.72, 2.76]}, "guest's Bader charge, e": -0.68, "guest's Bader volume, Å³": 16.7, "guest's moment, μB": 0.0, "relaxation volume, Å³": 17.5, "atoms around the guest (x y z from it, Å)": "C -0.40 1.90 -1.17; Mo 1.82 1.34 -0.76; C 1.89 0.35 1.47; Mo -1.92 -1.39 0.72; C 1.98 -1.07 -1.18; Mo -1.64 0.41 -2.07; Mo -1.72 1.97 0.56; Mo 0.71 -1.14 2.37; Mo 0.75 -2.64 -0.26; Mo 0.76 1.90 2.33; C -0.44 -2.70 1.48; Mo 0.72 -1.08 -2.84; C -2.84 0.37 1.47; C -2.83 -1.11 -1.16; Mo 3.12 -1.10 0.55"}, "path": {"about": "Energies here are r²SCAN's with the quicker settings, over form A, which is the lowest with the final ones. These hops can be repeated without end, and each round advances the guest by 2.6 Å along [0 0 1] on average.", "forms": {"A": {"energy, eV": 0.0, "form": "The guest lies off the sites, 1.62 Å from the nearest. Empty or shared site: Mo (1.6 Å from the guest). An atom of Mo (2.4 Å from the guest) lies off the sites, 2.11 Å from an atom of C."}}, "hops": [{"from": "A", "to": "A", "in which": "the guest moves 1.7 Å", "top, eV": 0.94}, {"from": "A", "to": "A", "in which": "the guest moves 1.31 Å", "top, eV": 0.19}]}, "notes_on_the_results": {"doubts": ["With the quicker settings r²SCAN also found a structure 0.28 eV under the lowest interstitial, in which the defect has come apart or disordered the host. It isn't counted."]}, "run_times": ["r²SCAN relaxation of the perfect supercell, in our DFT code (144 atoms): 133 s on 16 vCPUs (AMD EPYC).", "r²SCAN single points at the full cutoff, on the fine mesh with a search for lower electronic states, and on the coarse mesh, in our DFT code, 4 runs (144 to 145 atoms): 54 to 74 s each on one H100.", "single points in PBEsol, RPBE, optB86b-vdW, in our DFT code, 2 runs (144 to 145 atoms): 12 to 27 s each on one H100.", "relaxations of a reference crystal or molecule in each functional, in our DFT code, 8 runs (1 to 12 atoms): 9 to 58 s each on 8 vCPUs (AMD EPYC, Intel Xeon).", "a search for forms and paths with the learned potential PET-OMat-S 1.0, which only proposes structures (145 atoms): 1,410 s on 8 vCPUs (Intel Xeon).", "a stretch of the search for the lowest path, which is many r²SCAN relaxations and elastic bands, in our DFT code (145 atoms): 470 s on one H100."]}